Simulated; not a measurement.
{"series": "Metals in amorphous As₂Se₃", "what_changes": "the metal", "about": "These values are gathered from the members' own records, and the series may have further members that aren't given here. A pair of members is compared in the methods that have both. The methods disagree on it if two put it in opposite orders, each by more than any stated margin, and it's otherwise too close to tell if one is within that margin. Signs are counted likewise. A percentage is null where the mean size is within the margin. Agreement between methods doesn't show that they're right.", "quantities": [{"quantity": "the energy of solution from its own crystal, at the stablest charge with the Fermi level at mid-gap, in eV", "methods_and_checks": ["Plane-wave PAW DFT, at Γ, as means over one to four periodic amorphous cells. The cells were quenched by a learned potential, or built by bond switching with an assumed chemistry and annealed by one, and then relaxed by DFT. r²SCAN found the structures. The other methods are single points at its lowest sites and its one or two highest tops, and may themselves prefer others. DD-PBE0 is PBE0 with 1/ε∞ of exact exchange. The guest is one added atom, and a charge is the whole cell's. No energy of solution was checked against a measurement. Mid-gap is at another absolute energy in each film. A missed site leaves an energy too high, most often for a metal that reacts with the film."], "members": [{"member": "Li", "note": "Its charge is +1. r²SCAN's cells give -1.91 and -1.73. Some have doubts on their site or state.", "r²SCAN": -1.82, "r²SCAN+rVV10": -1.88, "PBEsol": -1.72}, {"member": "Be", "note": "Its charge is 0. r²SCAN's cells give -1.19 and -1.15. No lower charge than the stablest was tried. Some have doubts on their site or state.", "r²SCAN": -1.17, "r²SCAN+rVV10": -1.22, "PBEsol": -1.21}, {"member": "Na", "note": "Its charge is +1. r²SCAN's cells give -1.85 and -1.92. Some have doubts on their site or state.", "r²SCAN": -1.89, "r²SCAN+rVV10": -1.99, "PBEsol": -1.77}, {"member": "Mg", "note": "Its charge is 0. r²SCAN's cells give -2.28 and -2.44. No lower charge than the stablest was tried. Some have doubts on their site or state.", "r²SCAN": -2.36, "r²SCAN+rVV10": -2.46, "PBEsol": -2.39}, {"member": "Al", "note": "Its charge is +1. r²SCAN's cells give -1.39 and -1.83. Some have doubts on their site or state.", "r²SCAN": -1.61, "r²SCAN+rVV10": -1.69, "PBEsol": -1.51}, {"member": "K", "note": "Its charge is +1. r²SCAN's cells give -2.06 and -2.26. Some have doubts on their site or state.", "r²SCAN": -2.16, "r²SCAN+rVV10": -2.35, "PBEsol": -2.06}, {"member": "Ca", "note": "Its charge is 0. r²SCAN's cells give -3.55 and -3.91. No lower charge than the stablest was tried. Some have doubts on their site or state.", "r²SCAN": -3.73, "r²SCAN+rVV10": -3.89, "PBEsol": -3.7}, {"member": "Sc", "note": "Its charge is +1. r²SCAN's cells give -3.51 and -4.70. Some have doubts on their site or state.", "r²SCAN": -4.1, "r²SCAN+rVV10": -4.22, "PBEsol": -3.85}, {"member": "Ti", "note": "Its charge is 0. r²SCAN's cells give -2.83 and -3.40. No lower charge than the stablest was tried. Some have doubts on their site or state.", "r²SCAN": -3.12, "r²SCAN+rVV10": -3.2, "PBEsol": -3.02}, {"member": "V", "note": "Its charge is 0 in r²SCAN and r²SCAN+rVV10; +1 in PBEsol. r²SCAN's cells give -1.31 and -1.49. No lower charge than the stablest was tried. Some have doubts on their site or state.", "r²SCAN": -1.4, "r²SCAN+rVV10": -1.43}, {"member": "Cr", "note": "No lower charge than the stablest was tried. Some have doubts on their site or state.", "r²SCAN+rVV10": -1.06, "PBEsol": -0.26}, {"member": "Mn", "note": "Its charge is 0. r²SCAN's cells give -1.33 and -1.45. No lower charge than the stablest was tried. Some have doubts on their site or state.", "r²SCAN": -1.39, "r²SCAN+rVV10": -1.45, "PBEsol": -0.59}, {"member": "Co", "note": "Its charge is 0. r²SCAN's cells give -0.25 and -0.25. Some have doubts on their site or state.", "r²SCAN": -0.25, "r²SCAN+rVV10": -0.26, "PBEsol": 0.0}, {"member": "Ni", "note": "Its charge is 0. r²SCAN's cells give -0.18 and -0.62. Some have doubts on their site or state.", "r²SCAN": -0.4, "r²SCAN+rVV10": -0.41, "PBEsol": -0.39}, {"member": "Cu", "note": "Its charge is −1. r²SCAN's cells give -0.19 and -0.20. No lower charge than the stablest was tried. Some have doubts on their site or state.", "r²SCAN+rVV10": -0.23}, {"member": "Zn", "note": "Its charge is 0. r²SCAN's cells give -1.11 and -1.27. No lower charge than the stablest was tried. Some have doubts on their site or state.", "r²SCAN": -1.19, "r²SCAN+rVV10": -1.25, "PBEsol": -1.07}, {"member": "Ge", "note": "Its charge is 0. r²SCAN's cells give -0.01 and -0.33. No lower charge than the stablest was tried. Some have doubts on their site or state.", "r²SCAN": -0.17, "r²SCAN+rVV10": -0.29, "PBEsol": -0.41}, {"member": "Rb", "note": "Its charge is +1. r²SCAN's cells give -2.06 and -2.49. Some have doubts on their site or state.", "r²SCAN": -2.28, "r²SCAN+rVV10": -2.53, "PBEsol": -2.57}, {"member": "Sr", "note": "Its charge is 0. r²SCAN's cells give -3.98 and -4.08. No lower charge than the stablest was tried. Some have doubts on their site or state.", "r²SCAN": -4.03, "r²SCAN+rVV10": -4.25, "PBEsol": -3.9}, {"member": "Y", "note": "Its charge is +1. r²SCAN's cells give -4.22 and -4.79. Some have doubts on their site or state.", "r²SCAN": -4.51, "r²SCAN+rVV10": -4.66, "PBEsol": -4.42}, {"member": "Zr", "note": "Its charge is 0. r²SCAN's cells give -4.00 and -4.34. No lower charge than the stablest was tried. Some have doubts on their site or state.", "r²SCAN": -4.17, "r²SCAN+rVV10": -4.29, "PBEsol": -3.91}, {"member": "Nb", "note": "Its charge is +1. r²SCAN's cells give -1.44 and -2.64. Some have doubts on their site or state.", "r²SCAN": -2.04, "r²SCAN+rVV10": -2.11, "PBEsol": -2.44}, {"member": "Mo", "note": "Its charge is 0. r²SCAN's cells give -0.50 and 0.10. No lower charge than the stablest was tried. Some have doubts on their site or state.", "r²SCAN+rVV10": -0.22, "PBEsol": -0.33}, {"member": "Ru", "note": "Its charge is 0 in r²SCAN and r²SCAN+rVV10; −1 in PBEsol. r²SCAN's cells give -0.26 and -0.42. No lower charge than the stablest was tried. Some have doubts on their site or state.", "r²SCAN": -0.34, "r²SCAN+rVV10": -0.33}, {"member": "Rh", "note": "Its charge is −1. r²SCAN's cells give -0.57 and -1.46. No lower charge than the stablest was tried.", "r²SCAN+rVV10": -1.03, "PBEsol": -1.18}, {"member": "Pd", "note": "Its charge is 0. r²SCAN's cells give -0.23 and -0.59. Some have doubts on their site or state.", "r²SCAN": -0.41, "r²SCAN+rVV10": -0.43, "PBEsol": -0.51}, {"member": "Ag", "note": "Its charge is −1. r²SCAN's cells give -0.07 and -0.08. No lower charge than the stablest was tried. Some have doubts on their site or state.", "r²SCAN": -0.08, "r²SCAN+rVV10": -0.12, "PBEsol": -0.12}, {"member": "Cd", "note": "Its charge is 0. r²SCAN's cells give -0.92 and -1.13. No lower charge than the stablest was tried. Some have doubts on their site or state.", "r²SCAN": -1.03, "r²SCAN+rVV10": -1.12, "PBEsol": -0.93}, {"member": "In", "note": "Its charge is +1. r²SCAN's cells give -0.64 and -1.01. Some have doubts on their site or state.", "r²SCAN": -0.82, "r²SCAN+rVV10": -0.95, "PBEsol": -0.78}, {"member": "Sn", "note": "Its charge is 0. r²SCAN's cells give -0.59 and -0.82. No lower charge than the stablest was tried. Some have doubts on their site or state.", "r²SCAN": -0.71, "r²SCAN+rVV10": -0.85, "PBEsol": -1.06}, {"member": "Sb", "note": "Its charge is +1. r²SCAN's cells give 0.21 and -0.26. Some have doubts on their site or state.", "r²SCAN": -0.03, "r²SCAN+rVV10": -0.19, "PBEsol": -0.26}, {"member": "Cs", "note": "Its charge is +1. r²SCAN's cells give -2.23 and -2.32.", "r²SCAN": -2.28, "r²SCAN+rVV10": -2.59, "PBEsol": -2.35}, {"member": "Ba", "note": "Its charge is 0. r²SCAN's cells give -3.97 and -4.31. No lower charge than the stablest was tried. Some have doubts on their site or state.", "r²SCAN": -4.14, "r²SCAN+rVV10": -4.4, "PBEsol": -3.89}, {"member": "La", "note": "Its charge is +1. r²SCAN's cells give -5.12 and -5.78. Some have doubts on their site or state.", "r²SCAN": -5.45, "r²SCAN+rVV10": -5.63, "PBEsol": -5.04}, {"member": "Hf", "note": "Its charge is 0. r²SCAN's cells give -2.92 and -3.39. No lower charge than the stablest was tried. Some have doubts on their site or state.", "r²SCAN": -3.15, "r²SCAN+rVV10": -3.23, "PBEsol": -2.65}, {"member": "Ta", "note": "Its charge is 0. r²SCAN's cells give -1.71 and -2.10. No lower charge than the stablest was tried. Some have doubts on their site or state.", "r²SCAN": -1.9, "r²SCAN+rVV10": -1.97, "PBEsol": -2.04}, {"member": "W", "note": "Its charge is 0. r²SCAN's cells give -0.20 and -0.58. No lower charge than the stablest was tried. Some have doubts on their site or state.", "r²SCAN": -0.39, "r²SCAN+rVV10": -0.39, "PBEsol": -0.32}, {"member": "Re", "note": "Its charge is 0. r²SCAN's cells give 0.62 and 0.13. No lower charge than the stablest was tried. Some have doubts on their site or state.", "r²SCAN": 0.37, "r²SCAN+rVV10": 0.38, "PBEsol": 0.28}, {"member": "Os", "note": "Its charge is 0. r²SCAN's cells give 0.91 and 0.46. Some have doubts on their site or state.", "r²SCAN": 0.68, "r²SCAN+rVV10": 0.72, "PBEsol": 0.48}, {"member": "Ir", "note": "Its charge is −1. r²SCAN's cells give -0.75 and -1.23. No lower charge than the stablest was tried. Some have doubts on their site or state.", "r²SCAN": -0.99, "r²SCAN+rVV10": -0.98, "PBEsol": -1.22}, {"member": "Pt", "note": "Its charge is 0. r²SCAN's cells give -0.32 and -0.62. Some have doubts on their site or state.", "r²SCAN": -0.47, "r²SCAN+rVV10": -0.45}, {"member": "Au", "note": "Its charge is −1. r²SCAN's cells give 0.06 and 0.05. No lower charge than the stablest was tried. Some have doubts on their site or state.", "r²SCAN": 0.05, "r²SCAN+rVV10": 0.04}, {"member": "Tl", "note": "Its charge is +1. r²SCAN's cells give -0.39 and -0.69. Some have doubts on their site or state.", "r²SCAN": -0.54, "r²SCAN+rVV10": -0.69, "PBEsol": -0.66}, {"member": "Pb", "note": "Its charge is 0. r²SCAN's cells give -0.77 and -0.91. No lower charge than the stablest was tried. Some have doubts on their site or state.", "r²SCAN": -0.84, "r²SCAN+rVV10": -0.99, "PBEsol": -0.89}, {"member": "Bi", "note": "Its charge is +1. r²SCAN's cells give -0.01 and -0.40. Some have doubts on their site or state.", "r²SCAN+rVV10": -0.4, "PBEsol": -0.44}]}, {"quantity": "the energy of solution from the free atom, at the stablest charge with the Fermi level at mid-gap, in eV", "methods_and_checks": ["Plane-wave PAW DFT, at Γ, as means over one to four periodic amorphous cells. The cells were quenched by a learned potential, or built by bond switching with an assumed chemistry and annealed by one, and then relaxed by DFT. r²SCAN found the structures. The other methods are single points at its lowest sites and its one or two highest tops, and may themselves prefer others. DD-PBE0 is PBE0 with 1/ε∞ of exact exchange. The guest is one added atom, and a charge is the whole cell's. No energy of solution was checked against a measurement. Mid-gap is at another absolute energy in each film. A missed site leaves an energy too high, most often for a metal that reacts with the film."], "members": [{"member": "Li", "note": "Its charge is +1. r²SCAN's cells give -3.49 and -3.31. Some have doubts on their site or state.", "r²SCAN": -3.4, "r²SCAN+rVV10": -3.5, "PBEsol": -3.4, "HSE06": -3.36, "DD-PBE0": -3.28}, {"member": "Be", "note": "Its charge is 0. r²SCAN's cells give -4.98 and -4.95. No lower charge than the stablest was tried. Some have doubts on their site or state.", "r²SCAN": -4.97, "r²SCAN+rVV10": -5.1, "PBEsol": -5.19, "HSE06": -4.85, "DD-PBE0": -4.8}, {"member": "Na", "note": "Its charge is +1. r²SCAN's cells give -2.93 and -3.00. Some have doubts on their site or state.", "r²SCAN": -2.96, "r²SCAN+rVV10": -3.12, "PBEsol": -2.92, "HSE06": -2.83, "DD-PBE0": -2.76}, {"member": "Mg", "note": "Its charge is 0. r²SCAN's cells give -3.99 and -4.15. No lower charge than the stablest was tried. Some have doubts on their site or state.", "r²SCAN": -4.07, "r²SCAN+rVV10": -4.28, "PBEsol": -4.1, "HSE06": -3.73, "DD-PBE0": -3.66}, {"member": "Al", "note": "Its charge is +1. r²SCAN's cells give -4.97 and -5.42. Some have doubts on their site or state.", "r²SCAN": -5.2, "r²SCAN+rVV10": -5.43, "PBEsol": -5.32, "HSE06": -4.99, "DD-PBE0": -4.89}, {"member": "K", "note": "Its charge is +1. r²SCAN's cells give -2.90 and -3.10. Some have doubts on their site or state.", "r²SCAN": -3.0, "r²SCAN+rVV10": -3.26, "PBEsol": -2.98, "HSE06": -2.81, "DD-PBE0": -2.73}, {"member": "Ca", "note": "Its charge is 0. r²SCAN's cells give -5.66 and -6.02. No lower charge than the stablest was tried. Some have doubts on their site or state.", "r²SCAN": -5.84, "r²SCAN+rVV10": -6.12, "PBEsol": -5.81, "HSE06": -5.28, "DD-PBE0": -5.27}, {"member": "Sc", "note": "Its charge is +1. r²SCAN's cells give -7.52 and -8.71. Some have doubts on their site or state.", "r²SCAN": -8.11, "r²SCAN+rVV10": -8.42, "PBEsol": -8.39, "HSE06": -7.65, "DD-PBE0": -7.66}, {"member": "Ti", "note": "Its charge is 0. r²SCAN's cells give -7.48 and -8.05. No lower charge than the stablest was tried. Some have doubts on their site or state.", "r²SCAN": -7.76, "r²SCAN+rVV10": -8.08, "PBEsol": -8.84, "HSE06": -7.04, "DD-PBE0": -7.52}, {"member": "V", "note": "Its charge is 0 in r²SCAN, r²SCAN+rVV10, HSE06 and DD-PBE0; +1 in PBEsol. r²SCAN's cells give -5.96 and -6.14. No lower charge than the stablest was tried. Some have doubts on their site or state.", "r²SCAN": -6.05, "r²SCAN+rVV10": -6.35, "PBEsol": -6.54, "HSE06": -5.48, "DD-PBE0": -5.64}, {"member": "Cr", "note": "Its charge is 0. r²SCAN's cells give -4.52 and -4.50. No lower charge than the stablest was tried. Some have doubts on their site or state.", "r²SCAN": -4.51, "r²SCAN+rVV10": -4.81, "PBEsol": -5.01, "HSE06": -3.81, "DD-PBE0": -4.07}, {"member": "Mn", "note": "Its charge is 0. r²SCAN's cells give -4.55 and -4.67. No lower charge than the stablest was tried. Some have doubts on their site or state.", "r²SCAN": -4.61, "r²SCAN+rVV10": -4.91, "PBEsol": -5.14, "HSE06": -4.16, "DD-PBE0": -4.21}, {"member": "Co", "note": "Its charge is 0. r²SCAN's cells give -4.87 and -4.87. Some have doubts on their site or state.", "r²SCAN": -4.87, "r²SCAN+rVV10": -5.15, "PBEsol": -5.82, "HSE06": -3.86, "DD-PBE0": -4.36}, {"member": "Ni", "note": "Its charge is 0. r²SCAN's cells give -4.77 and -5.21. Some have doubts on their site or state.", "r²SCAN": -4.99, "r²SCAN+rVV10": -5.26, "PBEsol": -5.85, "HSE06": -3.81, "DD-PBE0": -4.34}, {"member": "Cu", "note": "Its charge is −1. r²SCAN's cells give -4.09 and -4.10. No lower charge than the stablest was tried. Some have doubts on their site or state.", "r²SCAN": -4.09, "r²SCAN+rVV10": -4.36, "PBEsol": -4.27, "HSE06": -3.29, "DD-PBE0": -3.43}, {"member": "Zn", "note": "Its charge is 0. r²SCAN's cells give -2.59 and -2.74. No lower charge than the stablest was tried. Some have doubts on their site or state.", "r²SCAN": -2.67, "r²SCAN+rVV10": -2.93, "PBEsol": -2.65, "HSE06": -2.34, "DD-PBE0": -2.21}, {"member": "Ge", "note": "Its charge is 0. r²SCAN's cells give -3.88 and -4.21. No lower charge than the stablest was tried. Some have doubts on their site or state.", "r²SCAN": -4.05, "r²SCAN+rVV10": -4.35, "PBEsol": -4.56, "HSE06": -3.86, "DD-PBE0": -3.86}, {"member": "Rb", "note": "Its charge is +1. r²SCAN's cells give -2.81 and -3.24. Some have doubts on their site or state.", "r²SCAN": -3.02, "r²SCAN+rVV10": -3.36, "PBEsol": -3.4, "HSE06": -2.79, "DD-PBE0": -2.77}, {"member": "Sr", "note": "Its charge is 0. r²SCAN's cells give -5.81 and -5.91. No lower charge than the stablest was tried. Some have doubts on their site or state.", "r²SCAN": -5.86, "r²SCAN+rVV10": -6.23, "PBEsol": -5.71, "HSE06": -5.34, "DD-PBE0": -5.24}, {"member": "Y", "note": "Its charge is +1. r²SCAN's cells give -8.33 and -8.90. Some have doubts on their site or state.", "r²SCAN": -8.62, "r²SCAN+rVV10": -8.99, "PBEsol": -9.03, "HSE06": -8.47, "DD-PBE0": -8.32}, {"member": "Zr", "note": "Its charge is 0. r²SCAN's cells give -9.67 and -10.01. No lower charge than the stablest was tried. Some have doubts on their site or state.", "r²SCAN": -9.84, "r²SCAN+rVV10": -10.25, "PBEsol": -10.69, "HSE06": -9.67, "DD-PBE0": -9.75}, {"member": "Nb", "note": "Its charge is +1. r²SCAN's cells give -7.86 and -9.06. Some have doubts on their site or state.", "r²SCAN": -8.46, "r²SCAN+rVV10": -8.87, "PBEsol": -10.14, "HSE06": -8.27, "DD-PBE0": -8.5}, {"member": "Mo", "note": "Its charge is 0 in r²SCAN, r²SCAN+rVV10, PBEsol and DD-PBE0; +1 in HSE06. r²SCAN's cells give -6.11 and -5.51. No lower charge than the stablest was tried. Some have doubts on their site or state.", "r²SCAN": -5.81, "r²SCAN+rVV10": -6.21, "PBEsol": -7.45, "HSE06": -5.4, "DD-PBE0": -5.81}, {"member": "Ru", "note": "Its charge is 0 in r²SCAN, r²SCAN+rVV10, HSE06 and DD-PBE0; −1 in PBEsol. r²SCAN's cells give -6.53 and -6.69. No lower charge than the stablest was tried. Some have doubts on their site or state.", "r²SCAN": -6.61, "r²SCAN+rVV10": -7.0, "PBEsol": -7.97, "HSE06": -5.82, "DD-PBE0": -6.26}, {"member": "Rh", "note": "Its charge is −1. r²SCAN's cells give -5.97 and -6.87. No lower charge than the stablest was tried.", "r²SCAN": -6.42, "r²SCAN+rVV10": -6.82, "PBEsol": -7.85, "HSE06": -5.58, "DD-PBE0": -6.03}, {"member": "Pd", "note": "Its charge is 0. r²SCAN's cells give -4.33 and -4.68. Some have doubts on their site or state.", "r²SCAN": -4.5, "r²SCAN+rVV10": -4.87, "PBEsol": -4.95, "HSE06": -3.59, "DD-PBE0": -3.82}, {"member": "Ag", "note": "Its charge is −1. r²SCAN's cells give -2.95 and -2.95. No lower charge than the stablest was tried. Some have doubts on their site or state.", "r²SCAN": -2.95, "r²SCAN+rVV10": -3.3, "PBEsol": -3.21, "HSE06": -2.48, "DD-PBE0": -2.5}, {"member": "Cd", "note": "Its charge is 0. r²SCAN's cells give -1.99 and -2.20. No lower charge than the stablest was tried. Some have doubts on their site or state.", "r²SCAN": -2.1, "r²SCAN+rVV10": -2.45, "PBEsol": -2.12, "HSE06": -1.8, "DD-PBE0": -1.67}, {"member": "In", "note": "Its charge is +1. r²SCAN's cells give -3.03 and -3.41. Some have doubts on their site or state.", "r²SCAN": -3.22, "r²SCAN+rVV10": -3.6, "PBEsol": -3.5, "HSE06": -2.99, "DD-PBE0": -2.89}, {"member": "Sn", "note": "Its charge is 0. r²SCAN's cells give -3.72 and -3.95. No lower charge than the stablest was tried. Some have doubts on their site or state.", "r²SCAN": -3.84, "r²SCAN+rVV10": -4.24, "PBEsol": -4.63, "HSE06": -3.72, "DD-PBE0": -3.72}, {"member": "Sb", "note": "Its charge is +1. r²SCAN's cells give -2.33 and -2.80. Some have doubts on their site or state.", "r²SCAN": -2.57, "r²SCAN+rVV10": -2.98, "PBEsol": -3.36, "HSE06": -2.46, "DD-PBE0": -2.54}, {"member": "Cs", "note": "Its charge is +1. r²SCAN's cells give -2.91 and -2.99.", "r²SCAN": -2.95, "r²SCAN+rVV10": -3.36, "PBEsol": -3.12, "HSE06": -2.74, "DD-PBE0": -2.63}, {"member": "Ba", "note": "Its charge is 0. r²SCAN's cells give -5.98 and -6.32. No lower charge than the stablest was tried. Some have doubts on their site or state.", "r²SCAN": -6.15, "r²SCAN+rVV10": -6.6, "PBEsol": -6.01, "HSE06": -5.63, "DD-PBE0": -5.51}, {"member": "La", "note": "Its charge is +1. r²SCAN's cells give -9.05 and -9.71. Some have doubts on their site or state.", "r²SCAN": -9.38, "r²SCAN+rVV10": -9.85, "PBEsol": -9.78, "HSE06": -9.22, "DD-PBE0": -9.1}, {"member": "Hf", "note": "Its charge is 0. r²SCAN's cells give -9.28 and -9.75. No lower charge than the stablest was tried. Some have doubts on their site or state.", "r²SCAN": -9.52, "r²SCAN+rVV10": -9.92, "PBEsol": -9.71, "HSE06": -9.02, "DD-PBE0": -9.02}, {"member": "Ta", "note": "Its charge is 0 in r²SCAN, r²SCAN+rVV10 and PBEsol; +1 in HSE06 and DD-PBE0. r²SCAN's cells give -9.62 and -10.02. No lower charge than the stablest was tried. Some have doubts on their site or state.", "r²SCAN": -9.82, "r²SCAN+rVV10": -10.27, "PBEsol": -10.97, "HSE06": -9.49, "DD-PBE0": -9.52}, {"member": "W", "note": "Its charge is 0. r²SCAN's cells give -8.13 and -8.50. No lower charge than the stablest was tried. Some have doubts on their site or state.", "r²SCAN": -8.32, "r²SCAN+rVV10": -8.75, "PBEsol": -9.47, "HSE06": -7.83, "DD-PBE0": -8.19}, {"member": "Re", "note": "Its charge is 0. r²SCAN's cells give -6.89 and -7.37. No lower charge than the stablest was tried. Some have doubts on their site or state.", "r²SCAN": -7.13, "r²SCAN+rVV10": -7.58, "PBEsol": -8.5, "HSE06": -6.34, "DD-PBE0": -6.77}, {"member": "Os", "note": "Its charge is 0. r²SCAN's cells give -7.18 and -7.63. Some have doubts on their site or state.", "r²SCAN": -7.4, "r²SCAN+rVV10": -7.84, "PBEsol": -8.98, "HSE06": -6.87, "DD-PBE0": -7.21}, {"member": "Ir", "note": "Its charge is −1. r²SCAN's cells give -7.85 and -8.33. No lower charge than the stablest was tried. Some have doubts on their site or state.", "r²SCAN": -8.09, "r²SCAN+rVV10": -8.55, "PBEsol": -9.59, "HSE06": -7.57, "DD-PBE0": -7.83}, {"member": "Pt", "note": "Its charge is 0. r²SCAN's cells give -5.99 and -6.29. Some have doubts on their site or state.", "r²SCAN": -6.14, "r²SCAN+rVV10": -6.56, "PBEsol": -6.99, "HSE06": -5.5, "DD-PBE0": -5.68}, {"member": "Au", "note": "Its charge is −1. r²SCAN's cells give -3.37 and -3.38. No lower charge than the stablest was tried. Some have doubts on their site or state.", "r²SCAN": -3.37, "r²SCAN+rVV10": -3.78, "PBEsol": -3.63, "HSE06": -2.8, "DD-PBE0": -2.87}, {"member": "Tl", "note": "Its charge is +1. r²SCAN's cells give -2.47 and -2.77. Some have doubts on their site or state.", "r²SCAN": -2.62, "r²SCAN+rVV10": -3.04, "PBEsol": -3.05, "HSE06": -2.39, "DD-PBE0": -2.4}, {"member": "Pb", "note": "Its charge is 0. r²SCAN's cells give -3.59 and -3.73. No lower charge than the stablest was tried. Some have doubts on their site or state.", "r²SCAN": -3.66, "r²SCAN+rVV10": -4.09, "PBEsol": -4.24, "HSE06": -3.41, "DD-PBE0": -3.47}, {"member": "Bi", "note": "Its charge is +1. r²SCAN's cells give -2.29 and -2.68. Some have doubts on their site or state.", "r²SCAN": -2.49, "r²SCAN+rVV10": -2.94, "PBEsol": -3.34, "HSE06": -2.39, "DD-PBE0": -2.5}], "agreement": {"all methods": {"on_each_member's_sign": {"agree": 45, "disagree": 0}, "on_each_pair's_order": {"agree": 857, "disagree": 29, "too_close_to_tell": 104}}, "r²SCAN+rVV10 against r²SCAN": {"on_each_member's_sign": {"agree": 45, "disagree": 0}, "on_each_pair's_order": {"agree": 932, "disagree": 0, "too_close_to_tell": 58}, "mean_difference": -0.349, "mean_absolute_difference_as_percent_of_the_mean_size": 6.5, "mean_absolute_difference_in_changes_between_members_as_percent_of_their_mean_size": 3.8}, "PBEsol against r²SCAN": {"on_each_member's_sign": {"agree": 45, "disagree": 0}, "on_each_pair's_order": {"agree": 893, "disagree": 19, "too_close_to_tell": 78}, "mean_difference": -0.582, "mean_absolute_difference_as_percent_of_the_mean_size": 11.1, "mean_absolute_difference_in_changes_between_members_as_percent_of_their_mean_size": 23.0}, "HSE06 against r²SCAN": {"on_each_member's_sign": {"agree": 45, "disagree": 0}, "on_each_pair's_order": {"agree": 902, "disagree": 4, "too_close_to_tell": 84}, "mean_difference": 0.428, "mean_absolute_difference_as_percent_of_the_mean_size": 8.0, "mean_absolute_difference_in_changes_between_members_as_percent_of_their_mean_size": 11.8}, "DD-PBE0 against r²SCAN": {"on_each_member's_sign": {"agree": 45, "disagree": 0}, "on_each_pair's_order": {"agree": 918, "disagree": 2, "too_close_to_tell": 70}, "mean_difference": 0.329, "mean_absolute_difference_as_percent_of_the_mean_size": 6.2, "mean_absolute_difference_in_changes_between_members_as_percent_of_their_mean_size": 8.2}}}]}